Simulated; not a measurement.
{"formula": "Y5Sn3P", "space_group": "P6_3/mcm", "property": "Bader charges", "method": {"name": "r²SCAN, with Bader's analysis of the density", "program": "our DFT code", "known_error": "In our tests on over 100 crystals, our DFT code's and VASP's mean charges of an element differed by 0.01 e in the median, and by about 0.3 e at most, in perchlorates, where our DFT code's match a calculation with all the electrons."}, "notes": ["Sites are numbered by element in the order of the structure's list, and are given only where an element's atoms differ by 0.05 e or more.", "A Bader charge is not an oxidation state: in a salt it's usually smaller, and in an alloy it also counts how the atoms share the space.", "Our own script averages the atoms' charges, and gives any maximum of the density on a bond between two like atoms of a non-metal or metalloid to those atoms.", "Electrons between the atoms, as in an electride, count as an atom's unless the density has a maximum there.", "The values leave out spin–orbit coupling."], "caution": "The crystal's structure or ground state is in some doubt; see the notes after the results.", "values": {"mean_charges_e": {"Y": 1.61, "Sn": -2.05, "P": -1.89}, "charges_of_unlike_sites_e": {"Y1": 1.51, "Y2": 1.67}, "mean_basin_volumes_Å3": {"Y": 17.5, "Sn": 42.3, "P": 26.9}}, "structure": {"cell": {"a": 9.03, "c": 6.833}, "sites": [["Y", "4d", "1/3", "2/3", 0], ["Y", "6g", 0.2385, 0, 0.25], ["Sn", "6g", 0.598, 0, 0.25], ["P", "2b", 0, 0, 0]], "relaxed_in": "r²SCAN", "starting_structure": "a guess, made by putting other elements into another crystal's structure, and relaxing or resizing it with learned potentials"}, "ground_state": {"method": "r²SCAN", "program": "our DFT code", "energy_above_hull_meV_per_atom": 0, "magnetic_order": "none"}, "notes_on_the_results": {"notes": ["The remaining notes are on the crystal's structure and ground state.", "The ground state's bands, in r²SCAN, touch or overlap only slightly, and that functional can close a real gap."]}, "run_times": {"this_property": ["Our DFT code, r²SCAN single point with Bader charges (18 atoms, 288 k-points): 15 s on 16 vCPUs (AMD EPYC)."]}}